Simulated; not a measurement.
{"formula": "Hf3Ti2In3", "space_group": "P6_3/mcm", "property": "altermagnetism and spin splitting", "method": {"name": "r²SCAN", "program": "dft", "known_error": "Its classing of a given order agreed with a second analysis for all 137 antiferromagnets in our tests, so it is as sure as the calculated order and structure."}, "notes": ["The values leave out spin–orbit coupling.", "The remaining notes are on the crystal's structure and ground state.", "r²SCAN can give a metal moments that are too large, or that the real one lacks, and can choose the wrong order."], "caution": "The crystal's structure or ground state is in some doubt; see the notes after the results.", "values": {"is_altermagnet": false, "largest_spin_moment_within_a_sphere_μB": 0.7}, "structure": {"cell": {"a": 8.27, "c": 5.609}, "sites": [["Hf", "6g", 0.2316, 0, 0.25], ["Ti", "4d", "1/3", "2/3", 0], ["In", "6g", 0.5966, 0, 0.25]], "relaxed_in": "r²SCAN", "starting_structure": "a guess, made by putting other elements into another crystal's structure, and relaxing or resizing it with learned potentials"}, "ground_state": {"method": "r²SCAN", "program": "dft", "energy_above_hull_meV_per_atom": 0, "magnetic_order": "antiferromagnetic", "kind_of_order_is_decided_in_this_method": false}, "notes_on_the_results": {"notes": ["In the calculated order, spins are parallel out to 2.80 Å, and opposed in 1/3 of the Ti–Ti pairs at 4.77 Å and in 1/3 at 5.54 Å. The real crystal's pattern can be another.", "It isn't an altermagnet, since a translation takes one spin's atoms to the other's, which makes the two spins' bands the same at every k-point. None of the orders that were searched is one.", "The remaining notes are on the crystal's structure and ground state.", "The magnetic order is undecided, since the lowest states are too close to rank with confidence."]}}